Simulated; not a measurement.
{"property": "local vibrational modes of a defect", "host": "zinc-blende InP", "formula": "InP", "defect": "Be on a site of In paired with Mg on a site of In", "symbol": "Be_In–Mg_In", "charge": "0", "space_group_of_the_host": "F-43m", "series": ["Local modes of Be on a site of In paired with another defect, in zinc-blende InP", "Local modes of Be_In–Mg_In in zinc-blende InP, by charge", "Local modes of Be_In–Mg_In(0) across hosts"], "method": "Every value is calculated by DFT, and not measured, in the plane-wave PAW program VASP 6.6.1, and is in the meta-GGA r²SCAN unless it's under another method's name. The cell has 64 sites, on the lattice of r²SCAN in our DFT code, with a shifted 2×2×2 k-mesh, a cutoff of 500 eV and the PAW files Be, In_d, Mg and P_GW. Each run began with a rough one in PBEsol. The form and spin that it starts from were the lowest at this charge in HSE06, in a search of many sites, shapes and spins in our DFT code, on an earlier build, in which this charge is stable for some Fermi levels. That leaves out states whose carrier spreads into the host's bands. Such a search misses a lower form in about 4% of cases. r²SCAN relaxed that start, and moved each light atom (Be#2 and Mg#1) by ±0.02 Å along three axes. The other force constants began as the perfect supercell's in r²SCAN, with guessed springs for new bonds. Those that a local mode needs were then calculated, by further moves along it, until at least 95% of it lay along calculated moves. That analysis is by our own code. To compare methods, r²SCAN, the screened hybrid HSE06 and the GGAs PBEsol and RPBE were each set to relax the defect in a cell of 64 sites with one k-point, and to move it there along the highest of those modes, up to three (only the highest of a degenerate set), allowing for a small change in their shape. All keep that one lattice. Each method's own would change its values. There is no dispersion term, spin–orbit coupling, temperature or zero-point expansion of the lattice.", "lab_check": "For modes of heavier atoms, r²SCAN passed a check against 45 measured lines in semiconductors, with none in an oxide. It found no mode for one. Its harmonic values of the rest were 2.0% off on average and 9% at worst, and its changes between defects in one host were 8% off, with the right sign in 269 of the 270 that were over 3%. HSE06 was about 2% off, and PBEsol and RPBE 3 to 4% too low. Over both H and heavier atoms, 45 isotope shifts were 4.6% off. Most of the measured lines were read in abstracts, reviews and tables, and no mode in a gap of the host's bands was among them.", "known_error": "No larger cell was tried in this host. In silicon, a cell of this size with this k-mesh mostly gave wavenumbers up to 3% lower than one of 216 sites, and another structure for H beside Pt or Ag. Harder PAW files at 950 eV changed 115 defects' modes by 0.5% on average and 7% at most. Moving every atom changed three defects' by at most 0.2%. A mode near a band's edge can count as local in one cell and not in another, and one can be missed if it's weakly localised, above all in a gap, or if it lies mostly on a displaced neighbour. Under 1,000 cm⁻¹ HSE06's values, which come from its forces, are now and then rough. ", "definitions": "A local mode here lies outside the perfect crystal's phonon bands (over 1% above their top, or in a gap and 2.5% clear of them), and has at least 30% of its kinetic energy on the light atoms and their neighbours. The defect's other atoms may have modes of their own, which are given apart, and only where they were calculated and lie over 2% above the bands. The point group is that of the atoms within about 3 Å of the defect, to 0.05 Å. Modes that it makes degenerate are given as one, at their mean, since the cell's shape and its k-points can split them, and can lower the point group too. Wavenumbers are harmonic unless they're called anharmonic, and are for each element's commonest isotope. Whether a mode shows in infrared absorption or Raman scattering isn't calculated. A light atom's force constants and own wavenumbers are with every other atom held, along its three principal axes, and aren't lines of a spectrum. Its quartiles are those of the wavenumbers among which its kinetic energy along that axis is shared once all atoms move. Inside the host's bands these are rough, since they rest mostly on the perfect crystal's force constants, and are no sharp lines. A small v is a vacancy.", "notes": ["In the search this charge was not stable in r²SCAN, so it may not occur in equilibrium.", "The calculated moves show that the defect has a further mode above the host's bands. It has no value here, as it lies mostly on other atoms, or wasn't calculated in full.", "It may have further local modes, whose calculation didn't settle.", "PBEsol has no value for a mode that may mix strongly with others in that method, or that it found unstable.", "RPBE has no values, as by our test it relaxed to another structure, or put the unpaired electrons elsewhere."], "structure_in_r²SCAN": {"shape": "One Mg lies on a 4-fold site of In, with 3 P at 2.47 to 2.50 Å. One Be lies 0.34 Å from a 4-fold site of In, with 4 P at 2.19 to 2.24 Å. Those two atoms are 4.30 Å apart. Of the host's other atoms, these have drawn together: P–P from 4.18 to 2.26 Å. Of the host's other atoms, these have drawn apart: In–P from 2.56 to 3.88 Å.", "point_group": "Cs", "atoms_Å": {"Mg#1": "0.000 0.000 0.000", "Be#2": "-3.040 0.194 3.040", "P#3": "-1.692 1.280 4.382", "P#4": "-4.382 1.280 1.692", "P#5": "-3.824 -1.719 3.825", "P#6": "-2.225 -1.723 2.224", "P#7": "1.363 1.296 1.601", "P#8": "-1.601 1.296 -1.363", "P#9": "1.343 -1.622 -1.343", "In#10": "2.812 -0.143 -2.812", "In#11": "-0.079 -3.078 -2.867", "In#12": "2.867 -3.079 0.077", "In#13": "-3.024 -0.186 -2.842", "In#14": "-0.132 2.777 -2.827", "In#15": "2.842 -0.186 3.024"}, "largest_force_left_eV/Å": 0.005}, "electrons_in_r²SCAN": {"net_spin_μB": 0, "least_gap_within_one_spin_at_the_k_point_eV": 1.51, "energies_of_other_net_spins_above_it_unrelaxed_with_64_sites_and_one_k_point_eV": {"2 μB": 1.72}}, "top_of_the_host's_phonon_bands_in_r²SCAN": "341 cm⁻¹, from the force constants of a perfect cell of 216 sites. Those lack the long-range field of the longest longitudinal optical waves, which may lie higher, or in a gap. Without that field a gap among the optical bands can also close, and a mode in it then isn't listed.", "local_modes": [{"r²SCAN_wavenumber_cm⁻¹": 557, "degeneracy": 1, "lies": "63% above the host's phonon bands", "shares_of_its_kinetic_energy": {"Be#2": 0.85, "P#5": 0.06, "P#6": 0.05, "P#3": 0.02, "P#4": 0.02}, "moves_for_a_longest_of_1": {"Be#2": "0.03 1.00 -0.02", "P#3": "-0.04 -0.06 -0.04", "P#4": "0.04 -0.06 0.04", "P#5": "-0.06 -0.12 0.06", "P#6": "0.05 -0.10 -0.05"}, "changes_of_bonds_with_those_moves": {"Be#2–P#3": -0.58, "Be#2–P#4": -0.57, "Be#2–P#5": 1.03, "Be#2–P#6": 0.96}, "direction_of_Be#2's_move": "2° from a ⟨100⟩ direction", "by_method_with_64_sites_and_one_k_point_cm⁻¹": {"r²SCAN": 568, "HSE06": 566, "PBEsol": 568}, "methods'_range_as_%_of_their_mean": 0.2}, {"r²SCAN_wavenumber_cm⁻¹": 538, "degeneracy": 1, "lies": "57% above the host's phonon bands", "shares_of_its_kinetic_energy": {"Be#2": 0.83, "P#3": 0.08, "P#4": 0.08}, "moves_for_a_longest_of_1": {"Be#2": "0.71 -0.01 0.71", "P#3": "-0.11 -0.07 -0.11", "P#4": "-0.11 0.07 -0.11"}, "changes_of_bonds_with_those_moves": {"Be#2–P#3": -1.04, "Be#2–P#4": 1.04}, "direction_of_Be#2's_move": "0° from a ⟨110⟩ direction", "by_method_with_64_sites_and_one_k_point_cm⁻¹": {"r²SCAN": 537, "HSE06": 540, "PBEsol": 534}, "methods'_range_as_%_of_their_mean": 1.1}, {"r²SCAN_wavenumber_cm⁻¹": 398, "degeneracy": 1, "lies": "17% above the host's phonon bands", "shares_of_its_kinetic_energy": {"Mg#1": 0.51, "P#8": 0.23, "P#7": 0.22}, "moves_for_a_longest_of_1": {"Mg#1": "0.71 -0.01 0.70", "P#7": "-0.30 -0.23 -0.43", "P#8": "-0.44 0.24 -0.31"}, "changes_of_bonds_with_those_moves": {"Mg#1–P#8": 1.44, "Mg#1–P#7": -1.41}, "direction_of_Mg#1's_move": "1° from a ⟨110⟩ direction", "isotopes_in_r²SCAN": [{"change": "²⁶Mg in place of ²⁴Mg at Mg#1", "wavenumber_cm⁻¹": 390, "shift_cm⁻¹": -7.7}], "by_method_with_64_sites_and_one_k_point_cm⁻¹": {"r²SCAN": 396, "HSE06": 398}, "methods'_range_as_%_of_their_mean": 0.5}, {"r²SCAN_wavenumber_cm⁻¹": 383, "degeneracy": 1, "lies": "12% above the host's phonon bands", "motion": "It mainly stretches P#9–Mg#1.", "shares_of_its_kinetic_energy": {"Mg#1": 0.45, "P#9": 0.28, "P#7": 0.1, "P#8": 0.1}, "moves_for_a_longest_of_1": {"Mg#1": "-0.37 0.85 0.39", "Be#2": "0.05 -0.01 -0.05", "P#7": "-0.21 -0.18 -0.33", "P#8": "0.32 -0.17 0.20", "P#9": "0.31 -0.54 -0.31"}, "changes_of_bonds_with_those_moves": {"Mg#1–P#8": -0.87, "Mg#1–P#7": -0.91, "Mg#1–P#9": 1.64}, "direction_of_Mg#1's_move": "23° from a ⟨111⟩ direction", "isotopes_in_r²SCAN": [{"change": "²⁶Mg in place of ²⁴Mg at Mg#1", "wavenumber_cm⁻¹": 377, "shift_cm⁻¹": -6.4}]}, {"r²SCAN_wavenumber_cm⁻¹": 367, "degeneracy": 1, "lies": "7% above the host's phonon bands", "motion": "It's mostly a motion of other atoms, with under a tenth of its kinetic energy on Be#2 and Mg#1.", "shares_of_its_kinetic_energy": {"P#5": 0.45, "P#6": 0.38, "P#4": 0.05, "P#3": 0.05, "Be#2": 0.03}, "moves_for_a_longest_of_1": {"Be#2": "0.10 -0.49 -0.09", "P#3": "0.15 0.26 0.15", "P#4": "-0.16 0.28 -0.13", "P#5": "-0.68 -0.26 0.69", "P#6": "0.64 -0.15 -0.65", "P#8": "0.04 -0.02 -0.02", "P#9": "-0.01 0.06 0.02"}, "changes_of_bonds_with_those_moves": {"Be#2–P#3": 0.55, "Be#2–P#4": 0.56, "Be#2–P#5": 0.35, "Be#2–P#6": 0.11}}, {"r²SCAN_wavenumber_cm⁻¹": 272, "degeneracy": 1, "lies": "in the gap between the host's phonon bands, from 179 to 295 cm⁻¹", "motion": "It's mostly a motion of other atoms, with under a tenth of its kinetic energy on Be#2 and Mg#1.", "shares_of_its_kinetic_energy": {"P#5": 0.31, "P#6": 0.23, "P#4": 0.06, "P#3": 0.06}, "moves_for_a_longest_of_1": {"Be#2": "-0.19 0.00 -0.16", "P#3": "-0.25 0.10 -0.33", "P#4": "-0.35 -0.04 -0.28", "P#5": "0.72 -0.04 0.69", "P#6": "0.60 -0.02 0.62", "P#8": "-0.04 -0.02 0.04"}, "changes_of_bonds_with_those_moves": {"Be#2–P#4": 0.14}}, {"r²SCAN_wavenumber_cm⁻¹": 243, "degeneracy": 1, "lies": "in the gap between the host's phonon bands, from 179 to 295 cm⁻¹", "shares_of_its_kinetic_energy": {"Be#2": 0.32, "P#6": 0.24, "P#5": 0.22, "P#3": 0.04, "P#4": 0.04}, "moves_for_a_longest_of_1": {"Be#2": "-0.71 0.01 0.71", "P#3": "-0.14 -0.01 0.14", "P#4": "-0.12 -0.01 0.13", "P#5": "-0.07 -0.43 0.06", "P#6": "-0.07 0.46 0.07"}, "direction_of_Be#2's_move": "0° from a ⟨110⟩ direction"}, {"r²SCAN_wavenumber_cm⁻¹": 232, "degeneracy": 1, "lies": "in the gap between the host's phonon bands, from 179 to 295 cm⁻¹", "shares_of_its_kinetic_energy": {"P#4": 0.27, "P#3": 0.23, "Be#2": 0.12, "P#5": 0.04, "P#6": 0.04}, "moves_for_a_longest_of_1": {"Be#2": "-0.71 0.04 -0.71", "P#3": "-0.50 -0.33 -0.49", "P#4": "-0.52 0.35 -0.54", "P#5": "-0.23 0.03 -0.24", "P#6": "-0.23 0.04 -0.24"}}, {"r²SCAN_wavenumber_cm⁻¹": 213, "degeneracy": 1, "lies": "in the gap between the host's phonon bands, from 179 to 295 cm⁻¹", "motion": "It's mostly a motion of other atoms, with under a tenth of its kinetic energy on Be#2 and Mg#1.", "shares_of_its_kinetic_energy": {"P#6": 0.28, "P#5": 0.27, "Be#2": 0.06, "P#3": 0.04, "P#4": 0.03}, "moves_for_a_longest_of_1": {"Mg#1": "-0.01 -0.25 0.04", "Be#2": "-0.04 -0.83 -0.01", "P#3": "-0.18 -0.28 -0.16", "P#4": "0.13 -0.25 0.15", "P#5": "0.09 -0.97 -0.14", "P#6": "-0.14 -0.98 0.11", "P#7": "-0.05 -0.06 -0.05", "P#8": "0.06 -0.08 0.06", "P#9": "0.05 -0.04 -0.05", "In#11": "0.04 0.05 0.02", "In#12": "-0.03 0.05 -0.04", "In#14": "-0.01 0.05 -0.04"}}, {"r²SCAN_wavenumber_cm⁻¹": 199, "degeneracy": 1, "lies": "in the gap between the host's phonon bands, from 179 to 295 cm⁻¹", "shares_of_its_kinetic_energy": {"Mg#1": 0.27, "P#9": 0.14, "In#11": 0.09, "In#12": 0.09, "In#10": 0.07, "P#7": 0.05, "P#8": 0.04, "In#14": 0.02}, "moves_for_a_longest_of_1": {"Mg#1": "-0.34 0.85 0.40", "Be#2": "-0.08 -0.15 0.07", "P#3": "-0.03 -0.07 -0.04", "P#4": "0.04 -0.05 0.02", "P#5": "0.00 -0.19 0.00", "P#6": "-0.05 -0.18 0.03", "P#7": "0.20 0.26 0.22", "P#8": "-0.18 0.22 -0.17", "P#9": "-0.38 0.34 0.38", "In#10": "0.15 0.09 -0.15", "In#11": "-0.09 -0.16 -0.18", "In#12": "0.18 -0.17 0.10", "In#13": "0.06 0.06 0.04", "In#14": "-0.06 -0.09 0.07", "In#15": "-0.05 0.07 -0.08"}, "changes_of_bonds_with_those_moves": {"Mg#1–P#8": -0.12, "Mg#1–P#7": -0.13, "Mg#1–P#9": 0.33}, "direction_of_Mg#1's_move": "23° from a ⟨111⟩ direction", "isotopes_in_r²SCAN": [{"change": "²⁶Mg in place of ²⁴Mg at Mg#1", "wavenumber_cm⁻¹": 197, "shift_cm⁻¹": -2.2}]}, {"r²SCAN_wavenumber_cm⁻¹": 198, "degeneracy": 1, "lies": "in the gap between the host's phonon bands, from 179 to 295 cm⁻¹", "shares_of_its_kinetic_energy": {"Mg#1": 0.23, "P#8": 0.13, "P#7": 0.12, "In#13": 0.08, "In#15": 0.08, "In#14": 0.07}, "moves_for_a_longest_of_1": {"Mg#1": "0.72 -0.04 0.69", "Be#2": "0.07 0.02 0.04", "P#3": "0.08 0.04 0.00", "P#4": "0.02 -0.03 0.07", "P#5": "0.03 0.04 0.02", "P#7": "0.37 0.38 0.36", "P#8": "0.37 -0.39 0.38", "P#9": "0.05 -0.02 0.00", "In#11": "0.04 -0.02 -0.05", "In#12": "-0.07 0.05 0.03", "In#13": "-0.18 -0.09 -0.18", "In#14": "0.12 0.15 -0.16", "In#15": "-0.18 0.08 -0.18"}, "changes_of_bonds_with_those_moves": {"Mg#1–P#8": 0.22, "Mg#1–P#7": -0.19}, "direction_of_Mg#1's_move": "3° from a ⟨110⟩ direction", "isotopes_in_r²SCAN": [{"change": "²⁶Mg in place of ²⁴Mg at Mg#1", "wavenumber_cm⁻¹": 197, "shift_cm⁻¹": -1.8}]}], "light_atoms_in_r²SCAN": [{"atom": "Be#2", "neighbours_Å": {"P#3": 2.19, "P#4": 2.19, "P#5": 2.212, "P#6": 2.237}, "principal_axes": [{"axis": "-0.03 -1.00 0.02", "force_constant_eV/Å²": 9.05, "own_wavenumber_cm⁻¹": 523, "quartiles_cm⁻¹": [560, 560, 560]}, {"axis": "0.71 -0.01 0.71", "force_constant_eV/Å²": 8.17, "own_wavenumber_cm⁻¹": 497, "quartiles_cm⁻¹": [540, 540, 540]}, {"axis": "-0.71 0.04 0.71", "force_constant_eV/Å²": 3.24, "own_wavenumber_cm⁻¹": 313, "quartiles_cm⁻¹": [240, 350, 350]}]}, {"atom": "Mg#1", "neighbours_Å": {"P#8": 2.47, "P#7": 2.47, "P#9": 2.498}, "principal_axes": [{"axis": "0.71 0.00 0.70", "force_constant_eV/Å²": 8.62, "own_wavenumber_cm⁻¹": 313, "quartiles_cm⁻¹": [200, 400, 400]}, {"axis": "0.37 -0.85 -0.38", "force_constant_eV/Å²": 7.6, "own_wavenumber_cm⁻¹": 294, "quartiles_cm⁻¹": [200, 310, 380]}, {"axis": "-0.60 -0.53 0.60", "force_constant_eV/Å²": 1.64, "own_wavenumber_cm⁻¹": 136, "quartiles_cm⁻¹": [80, 100, 150]}]}], "bonds_by_method_with_64_sites_and_one_k_point_Å": {"mean from Be#2 to P#3, P#4, P#5 and P#6": {"r²SCAN": 2.207, "HSE06": 2.205, "PBEsol": 2.203}, "mean from Mg#1 to P#8, P#7 and P#9": {"r²SCAN": 2.479, "HSE06": 2.48, "PBEsol": 2.491}}, "host_crystal": {"primitive_cell_Å": ["2.9534 -2.9534 0.0000", "-2.9534 0.0000 -2.9533", "2.9534 2.9534 0.0000"], "supercell_matrices": {"64 sites": [[-2, -4, -2], [-2, 0, 2], [-2, 0, -2]]}}, "run_times": ["r²SCAN relaxation, force constants and local modes, in VASP, in the small cell, on a 2×2×2 k-mesh (64 atoms): 15,210 s on 32 vCPUs (AMD EPYC).", "r²SCAN relaxation and displacements, in VASP, in the small cell (64 atoms): 1,151 s on 16 vCPUs (AMD EPYC).", "HSE06 relaxation and displacements, in VASP, in the small cell (64 atoms): 2,636 s on 32 vCPUs (Intel Xeon).", "PBEsol relaxation and displacements, in VASP, in the small cell (64 atoms): 511 s on 16 vCPUs (Intel Xeon).", "RPBE relaxation and displacements, in VASP, in the small cell (64 atoms): 779 s on 16 vCPUs (AMD EPYC).", "r²SCAN single point at another spin, in VASP, in the small cell (64 atoms): 555 s on 16 vCPUs (Intel Xeon)."]}